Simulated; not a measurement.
{"formula": "Ag9GaS6", "space_group": "P1", "property": "Seebeck coefficient against doping and temperature", "of": {"carriers": "holes"}, "method": {"name": "Boltzmann equation at a constant relaxation time, on HSE06's bands with spin–orbit coupling, as our own script fitted them to its levels and r²SCAN's", "program": "The DFT code and BoltzTraP2 26.3.1", "known_error": "In our tests on 16 doped crystals with gaps under 1 eV in r²SCAN, it missed 66 measured coefficients by 20 μV/K in the median, and nine in ten by under 70."}, "notes": ["BoltzTraP2 interpolated the bands from 395 k-points that symmetry leaves distinct, and misses further points near the edges by about 2 meV.", "Each mass is that of one parabolic band with as many holes and the same conductivity or Seebeck coefficient. Those are of the holes alone, and count the undoped crystal's own among them.", "The values without an axis are for grains of all orientations side by side. In so low a symmetry the axes are the conductivity's principal ones, which are found anew at each doping and temperature.", "While one sign of carrier conducts, the coefficient depends on how the relaxation time changes with energy, and not on its length. The second set of values has scattering in proportion to the density of states, which in doped crystals missed measurements by more, nearly always falling short, and sometimes had the wrong sign.", "The highest power factor is sought among the dopings of 10¹⁷ to 10²¹ per cm³ that give the coefficient the carriers' own sign, and leave the Fermi level within 0.5 eV of the gap.", "Doping only moves the Fermi level in the static crystal's bands, which is crude at 10²¹ per cm³. Phonon drag and polarons are left out, and whether the crystal can be so doped or so heated isn't calculated.", "The remaining notes are on the crystal's structure and ground state.", "r²SCAN puts Cu's and Ag's filled d levels too high, so such a compound's gap is typically 0.6 to 1.1 eV too narrow, and can close."], "caution": "Some of these results are doubtful; see the notes after them.", "structure": {"cell": {"a": 7.569, "b": 7.614, "c": 7.651, "alpha": 89.96, "beta": 60.43, "gamma": 60.32}, "sites": [["Ag", "1a", 0, 0, 0], ["Ag", "1a", 0.0283, 0.1967, 0.6112], ["Ag", "1a", 0.2842, 0.7417, 0.5503], ["Ag", "1a", 0.3285, 0.9634, 0.1316], ["Ag", "1a", 0.4809, 0.5061, 0.0033], ["Ag", "1a", 0.5205, 0.9855, 0.5415], ["Ag", "1a", 0.6091, 0.344, 0.5738], ["Ag", "1a", 0.6783, 0.0521, 0.8531], ["Ag", "1a", 0.9305, 0.6208, 0.5372], ["Ga", "1a", 0.9487, 0.5071, 0.0472], ["S", "1a", 0.1801, 0.3894, 0.6857], ["S", "1a", 0.2066, 0.3651, 0.154], ["S", "1a", 0.4657, 0.7339, 0.7658], ["S", "1a", 0.6931, 0.3978, 0.1918], ["S", "1a", 0.7125, 0.8688, 0.1458], ["S", "1a", 0.9751, 0.9537, 0.4579]], "relaxed_in": "r²SCAN", "starting_structure": "a guess, made by putting other elements into another crystal's structure, and relaxing or resizing it with learned potentials"}, "values": {"net_doping_per_cm3": [1e+18, 1e+19, 1e+20, 1e+21], "seebeck_coefficient_microvolt_per_K": {"300 K": [569, 371, 180, 67], "600 K": [667, 470, 277, 119], "900 K": [263, 526, 337, 159]}, "seebeck_coefficient_with_scattering_by_density_of_states_microvolt_per_K": {"300 K": [519, 322, 132, 0], "600 K": [572, 400, 204, 40], "900 K": [-551, 197, 257, 82]}, "seebeck_coefficient_by_axis_microvolt_per_K": {"best conducting": {"300 K": [552, 354, 162, 63], "600 K": [667, 470, 277, 116], "900 K": [284, 525, 335, 156]}, "second": {"300 K": [576, 378, 186, 76], "600 K": [649, 452, 258, 131], "900 K": [212, 540, 355, 172]}, "third": {"300 K": [589, 391, 198, 61], "600 K": [689, 492, 298, 108], "900 K": [295, 512, 322, 149]}}, "conductivity_over_relaxation_time_1e18_per_ohm_m_s": {"300 K": [0.023, 0.23, 2.2, 15], "600 K": [0.018, 0.18, 1.7, 13], "900 K": [0.021, 0.13, 1.3, 11]}, "conductivity_over_relaxation_time_by_axis_1e18_per_ohm_m_s": {"best conducting": {"300 K": [0.028, 0.28, 2.6, 16], "600 K": [0.019, 0.19, 1.8, 14], "900 K": [0.022, 0.14, 1.4, 11]}, "second": {"300 K": [0.024, 0.24, 2.4, 15], "600 K": [0.018, 0.18, 1.7, 13], "900 K": [0.021, 0.13, 1.3, 11]}, "third": {"300 K": [0.017, 0.17, 1.8, 13], "600 K": [0.015, 0.15, 1.5, 11], "900 K": [0.02, 0.13, 1.2, 9.3]}}, "undoped_seebeck_coefficient_microvolt_per_K": {"600 K": -593, "900 K": -416}, "undoped_seebeck_coefficient_with_scattering_by_density_of_states_microvolt_per_K": {"600 K": -721, "900 K": -467}, "undoped_seebeck_coefficient_by_axis_microvolt_per_K": {"best conducting": {"600 K": -611, "900 K": -432}, "second": {"600 K": -581, "900 K": -406}, "third": {"600 K": -585, "900 K": -405}}, "undoped_conductivity_over_relaxation_time_1e18_per_ohm_m_s": {"600 K": 0.0011, "900 K": 0.035}, "undoped_conductivity_over_relaxation_time_by_axis_1e18_per_ohm_m_s": {"best conducting": {"600 K": 0.0012, "900 K": 0.04}, "second": {"600 K": 0.0011, "900 K": 0.035}, "third": {"600 K": 0.00094, "900 K": 0.031}}, "undoped_carriers_of_each_sign_per_cm3": {"600 K": 6100000000000000.0, "900 K": 2.2e+17}, "fermi_level_below_the_valence_band_top_eV": {"300 K": [-0.11, -0.05, 0.02, 0.15], "600 K": [-0.28, -0.16, -0.04, 0.13], "900 K": [-0.48, -0.3, -0.12, 0.09]}, "conductivity_mass_in_electron_masses": {"300 K": [1.2, 1.2, 1.3, 1.9], "600 K": [1.6, 1.6, 1.7, 2.2], "900 K": [2.1, 2.1, 2.2, 2.7]}, "seebeck_mass_in_electron_masses": {"300 K": [1.8, 1.8, 1.7, 2.3], "600 K": [1.9, 1.9, 2.0, 2.2], "900 K": [2.1, 2.1, 2.1, 2.2]}, "highest_power_factor_over_relaxation_time_1e10_W_per_m_K2_s": {"300 K": 7.3, "600 K": 18, "900 K": 27}, "doping_at_that_power_factor_per_cm3": {"300 K": 1e+20, "600 K": 6e+20, "900 K": 9e+20}, "seebeck_coefficient_at_that_power_factor_microvolt_per_K": {"300 K": 160, "600 K": 147, "900 K": 167}, "gap_of_these_bands_eV": 0.89}, "ground_state": {"method": "r²SCAN", "program": "dft", "energy_above_hull_meV_per_atom": 0, "magnetic_order": "none"}, "notes_on_the_results": {"notes": ["The bands are r²SCAN's, corrected by a fit to HSE06's own levels at 44 k-points. Near the edges the fit misses a point that is left out of it by about 5 meV, on average.", "The bands have a gap of 0.89 eV, against a gap of 0.36 eV in r²SCAN with spin–orbit coupling.", "Within 0.3 eV of their top, the valence bands have maxima at a point near k = (0.06, −0.05, 0.08) (one valley, in one spin–orbit branch) and at Γ (one valley, 0.21 eV lower). Here k is in the reciprocal axes of the conventional cell. Valleys with a barrier of under 15 meV between them count as one. Where the coupling parts the spins, a valley that is named for a point may lie beside it.", "The undoped crystal's own electrons and holes change the coefficient by 10 μV/K or more up to 10¹⁸ per cm³ at 900 K, and the second set's often at heavier doping and lower temperature too. Those values hang on the gap, and on giving electrons and holes the same relaxation time.", "The undoped values hang on the gap, and the coefficient above all on the assumption that electrons and holes have the same relaxation time. At 600 K they hold only for a perfect crystal, since a real one's defects can outnumber so few carriers. At 600 K the coefficient can be tens of μV/K off, since the sums count no state over 18 kT from the Fermi level. At 300 K the gap is too wide for the sums to give them."]}, "run_times": {"this_property": ["r²SCAN+SOC single point with band energies, 9 runs (16 atoms, 4×4×4 k-mesh): from 85 s (bands at 14 k-points) to 8.4 min (bands at 68 k-points) on 16 vCPUs (Intel Xeon), summing to 24 min.", "Gaussian-process model of a hybrid's correction to the bands, 3 runs: 3 to 4 s each on 4 vCPUs (AMD EPYC), summing to 10 s.", "HSE06+SOC single point with band energies, 5 runs (16 atoms, 3×3×3 k-mesh, bands at 6 k-points, light settings): 2.7 to 4.9 min each on 32 vCPUs (Intel Xeon), summing to 20 min.", "BoltzTraP2, band interpolation and Boltzmann transport (16 atoms, 16 bands, 395 irreducible k-points): 26 s on 4 vCPUs (AMD EPYC).", "BoltzTraP2, band interpolation and search for valleys (16 atoms, 16 bands, 395 irreducible k-points): 22 s on 4 vCPUs (AMD EPYC).", "Together these used 17 vCPU-hours."]}}